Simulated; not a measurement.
{"formula": "PdPtSi", "space_group": "P-62m", "property": "orbital make-up of the electronic states", "method": {"name": "r²SCAN, with Löwdin's projections of the states", "program": "our DFT code", "known_error": "In our tests on 61 crystals, our DFT code and VASP agreed within 0.05 eV on a centre and 1 point on a share nine times in ten, but another choice of orbitals often changes a share by 10 to 60% of itself, and typically moves a centre by 0.1 eV, or by 0.3 for an early metal's d and 0.7 for a metal's p."}, "notes": ["Our DFT code projects the states on free atoms' orbitals, made orthogonal by Löwdin's method, and our own script averages over energy, so counts and shares are approximate.", "A shell's centre is the mean energy of the middle 80% of its filled states, over all its element's atoms, and its marks are the means around their 10% and 90% points. Its count includes its share of the bonds, so a formally empty shell has one too.", "Energies are from the Fermi level, and states are counted down to −12 eV, or −17 for Si 3p. A shell may have gaps between its marks, so its centre is a mean and needn't be a level. Weight in a distant band can pull a mark far out, and the centre too.", "Densities of states are of both spins, and are converged to about 5%, except beside narrow peaks and in dips. Those at the Fermi level are averaged over about 0.1 eV, so beside a steep edge they take in its tail.", "The rest of the states lies in shells that aren't named, such as most elements' outer s, or in no orbital, as between the atoms. Most metals' empty p shells aren't projected on, so their neighbours' counts and shares take in part of that weight.", "These states are calculated without spin–orbit coupling, which would split Pt 5d."], "caution": "The crystal's structure or ground state is in some doubt; see the notes after the results.", "structure": {"cell": {"a": 6.395, "c": 3.661}, "sites": [["Pd", "3f", 0.3936, 0, 0], ["Pt", "3g", 0.7332, 0, 0.5], ["Si", "1a", 0, 0, 0], ["Si", "2d", "1/3", "2/3", 0.5]], "relaxed_in": "r²SCAN", "starting_structure": "a guess, made by putting other elements into another crystal's structure, and relaxing or resizing it with learned potentials"}, "values": {"filled_shells": {"Pd 4d": {"electrons_per_atom": 9.3, "centre_eV": -3.28, "lower_mark_eV": -5.8, "upper_mark_eV": -1.5}, "Pt 5d": {"electrons_per_atom": 9.0, "centre_eV": -4.28, "lower_mark_eV": -6.7, "upper_mark_eV": -1.8}, "Si 3p": {"electrons_per_atom": 2.8, "centre_eV": -4.85, "lower_mark_eV": -7.4, "upper_mark_eV": -0.9}}, "states_at_the_fermi_level_per_eV_per_atom": 0.18, "mean_states_per_eV_per_atom_in_ranges_from_the_fermi_level": {"−1.5 to 0 eV": 0.51, "−0.3 to 0 eV": 0.21, "0 to 0.3 eV": 0.14, "0 to 1.5 eV": 0.23}, "shares_at_the_fermi_level_percent": {"Si 3p": 38, "Pt 5d": 21, "Pd 4d": 21, "the rest": 19}, "states_at_the_fermi_level_per_eV_per_atom_of_its_element": {"Pd 4d": 0.11, "Pt 5d": 0.11, "Si 3p": 0.2}}, "ground_state": {"method": "r²SCAN", "program": "our DFT code", "energy_above_hull_meV_per_atom": 13, "magnetic_order": "none"}, "notes_on_the_results": {"notes": ["Within 1.5 eV of the Fermi level the density of states, per eV and atom and averaged over about 0.1 eV, is highest (0.89) at −1.35 eV. Within 1.5 eV of the Fermi level it is lowest (0.091) at +0.40 eV.", "The remaining notes are on the crystal's structure and ground state.", "The crystal lies 13 meV per atom above another structure of this formula, one built by analogy with a form of ScPtSi, in space group Pnma."]}, "run_times": {"this_property": ["Our DFT code, r²SCAN single point with density of states (9 atoms, 490 k-points, 2,592-point k-mesh for the density of states): 25 s on 16 vCPUs (AMD EPYC)."]}}